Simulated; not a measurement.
{"reaction": "BHCl2 + AlH3 → BH2Cl + AlH2Cl", "what": "Exchange of ligands in the gas: Cl on B changes places with H on the Al of AlH3.", "about": "One reaction of two uncharged molecules in the gas. The first is a precursor for atomic layer or chemical vapour deposition, a fragment of one or the product of its earlier exchanges, and the other a co-reactant, etchant, by-product or radical that it may meet. Such reactions run where doses overlap, and are only analogues of those on a surface. The reaction was listed by rule, so the same pair may react faster in another way, and its molecules may never have been made. Each is taken as a monomer, though some, such as BH3 and many of Al's, dimerise. Formulas show which atoms are joined, and no multiple bonds.", "method": {"program": "PySCF 2.15.1, in Gaussian basis sets with density fitting. Elements beyond Kr have scalar-relativistic core potentials, and lighter ones no relativity.", "search": "The learned potential OrbMol-v2 searched each molecule's shapes, conformers and spins. It sought the path from random guesses with the bonds half made, and by drawing the free molecules together, and followed each saddle down on both sides. Isomers of one complex are taken to interconvert freely.", "structures": "The lowest few forms of each molecule and the lowest path's saddles were relaxed in ωB97X-D3(BJ), in def2-TZVP with def2-SVP on C and H. So were that path's intermediates, and the reactants' complex and the deepest one where the potential binds them by over 34 kJ/mol, in one whole spin. That functional also gave the harmonic vibrations (by finite differences), the dipoles, the Mayer bond orders and the Hirshfeld charges, whose free atoms are spherical, spin-restricted Hartree–Fock ones.", "energies": "Single points on those structures in def2-TZVPD, with no counterpoise correction. ωB97M-V is the main method, and each molecule has the spin that is lowest in it. Open shells are unrestricted, and so is a singlet saddle, pair's complex or molecule with a partly filled d shell, where ωB97X-D3(BJ) finds that lower. Those states were tested for stability only in that functional, from which the others start. The d⁰ molecules of Cr, Ru and Os were tested too, unless a doubt says otherwise, but are taken as open shells only where all four functionals prefer that by 8 kJ/mol or more, since exact exchange favours it. Other singlet molecules are restricted and untested. r²SCAN has no exact exchange, and usually puts barriers too low. Spin–orbit coupling is left out, but for the levels of free O, OH and halogen atoms, which are from separate first-order PBE0 runs in our DFT code.", "CCSD(T)": "On restricted Hartree–Fock orbitals with a frozen core, in def2-TZVPP, plus MP2's change on going to def2-QZVPP. It isn't extrapolated to a complete basis. Transition metals' outer s and p shells, and the d shells of Ga to Br and In to I, are correlated in these valence bases with no counterpoise correction, which overbinds their saddles and complexes (by up to 26 kJ/mol, or 39%, in a few tests in MP2).", "thermal_terms": "Ideal gases at 1 bar, of rigid rotors with unscaled harmonic vibrations, each in one conformer. The entropy of modes under about 100 cm⁻¹ is damped by Grimme's formula. All the methods share these terms.", "rates": "Transition-state theory from the free reactants over each saddle, with Eckart's tunnelling. That is in series with their meeting, as hard spheres 5 Å across, and with the products' parting, by detailed balance with such a meeting (or for a single product, with its falling apart at kT/h). They're forward rates, in the limit of high pressure, with any complex in a steady state. An error of 10 kJ/mol changes one eightfold at 300 °C. The shared entropies' error can be tenfold too, and isn't in the spread."}, "known_errors": ["Against measurements on small molecules, ωB97M-V missed three of our five marks. Its reaction enthalpies are off by 7 kJ/mol on average (8%) in 27 cases with no transition metal, which passed, and by 20 (24%) in 14 with one, which missed. Its 16 rates of abstraction are off threefold on average, which passed. Its 12 other rates are off twentyfold, and their changes between like cases by 106%, which missed. The worst are its only two of transition metals: Ti(NMe2)4 with NH3 is ten million times too slow, for no known reason, and Fe(CO)4 with H2, which changes spin, 20,000 times too fast. Its 20 activation energies are off by 7 kJ/mol (42%), which missed. In that order CCSD(T), which lacks that Ti case, is off by 6%, 16%, elevenfold, eightfold and 21%. Four more cases have no calculated rate. Nearly all the rates are of silanes and germanes, and none is of Mo, W, Ru, Rh or Ir, nor of an exchange between centres, a silylation, an addition to an oxo or a transfer of O.", "In 47 random cases with a rate, most of them small, a separate search from other random starts gave one over ten times higher in 1 (2%), by 300,000 times, and over ten times lower in 2.", "DFT refines only the potential's lowest saddle for a stage, unless that fails. "], "molecules": {"BHCl2": {"spin": "singlet", "reacting_bonds": ["B–Cl 1.74 Å, order 1.32"], "charges_e": ["B +0.16"], "dipole_D": 0.52, "symmetry_number": 2}, "AlH3": {"spin": "singlet", "reacting_bonds": ["Al–H 1.59 Å, order 0.95"], "charges_e": ["Al +0.49"], "dipole_D": 0.0, "symmetry_number": 6}, "BH2Cl": {"spin": "singlet", "reacting_bonds": ["B–H 1.19 Å, order 0.97"], "charges_e": ["B +0.17"], "dipole_D": 0.64, "symmetry_number": 2}, "AlH2Cl": {"spin": "singlet", "reacting_bonds": ["Al–Cl 2.10 Å, order 1.18"], "charges_e": ["Al +0.52"], "dipole_D": 1.3, "symmetry_number": 2}}, "reaction_enthalpy_at_298_K_kJ_mol": {"ωB97M-V": -73.5, "PW6B95-D3(BJ)": -72.7, "PBE0-D3(BJ)": -70.2, "r²SCAN-D4": -72.9, "CCSD(T)": -76.4, "range": "6.2 kJ/mol, 8% of their mean size", "signs": "agree"}, "of_which_zero_point_kJ_mol": 5.9, "reaction_entropy_at_298_K_J_mol_K": 12.0, "ωB97M-V_reaction_free_energy_at_1_bar_kJ_mol": {"100 °C": -78.0, "200 °C": -79.2, "300 °C": -80.3, "400 °C": -81.4}, "paths": [{"whole_spin": "singlet", "tries": 64, "path": "The lowest found. A lower one may exist.", "stages": [{"no_barrier": "On the potential the free reactants can fall together into the products' complex with no barrier. ωB97X-D3(BJ) single points at 20 places on that approach, from +0 to -143 kJ/mol over those molecules in their lowest spins, show none over 4 kJ/mol, though one between two of them wouldn't show, and that functional and basis tend to bind more than ωB97M-V does."}], "lowest_complexes_found": [{"what": "the products' complex", "enthalpy_over_the_free_reactants_at_298_K_kJ_mol": {"ωB97M-V": -207.5, "PW6B95-D3(BJ)": -215.3, "PBE0-D3(BJ)": -217.5, "r²SCAN-D4": -221.3, "range": "13.8 kJ/mol, 6% of their mean size", "signs": "agree"}, "entropy_at_298_K_J_mol_K": -135.1, "parting": ["B–Cl 3.76 Å, order 0.00", "Al–H 3.19 Å, order 0.00"], "forming": ["B–H 1.19 Å, order 0.99", "Al–Cl 2.09 Å, order 1.21"], "other_bonds_between_the_two": ["Cl–Al 2.20 Å, order 0.78", "B–Al 2.41 Å, order 0.21", "B–H 1.28 Å, order 0.57"], "charge_on_the_first_reactants_atoms_e": -0.23}, {"what": "the reactants' complex", "enthalpy_over_the_free_reactants_at_298_K_kJ_mol": {"ωB97M-V": -79.2, "PW6B95-D3(BJ)": -86.8, "PBE0-D3(BJ)": -95.2, "r²SCAN-D4": -92.8, "range": "16.0 kJ/mol, 18% of their mean size", "signs": "agree"}, "entropy_at_298_K_J_mol_K": -150.6, "parting": ["B–Cl 1.79 Å, order 1.24", "Al–H 1.75 Å, order 0.42"], "forming": ["B–H 1.30 Å, order 0.52", "Al–Cl 3.47 Å, order 0.03"], "other_bonds_between_the_two": ["B–Al 2.20 Å, order 0.38", "H–Al 1.75 Å, order 0.42"], "charge_on_the_first_reactants_atoms_e": -0.21}]}], "rates": {"no_saddle": "The methods enter only by the reaction's free energy, so their agreement says nothing of the rate's error.", "°C": [100, 200, 300, 400], "log10_rate_constant_cm3_per_molecule_and_s": {"hard spheres": [-9.3, -9.3, -9.2, -9.2]}, "ωB97M-V_log10_chance_per_collision": [0.0, 0.0, 0.0, 0.0], "ωB97M-V_limited_at_300_°C_by": "the reactants' meeting, so this is only a ceiling, and the need to line up can make the real rate far lower"}, "doubts": ["Some of these results are doubtful; see the notes after them."], "notes_on_the_results": {"doubts": ["At 100 °C and 1 bar a complex's free energy in ωB97M-V is 79 kJ/mol under both the free reactants' and the products'. So once collisions have cooled it the pair can be held there, and the products may come far more slowly than this rate, which counts only free reactants."]}, "run_times": ["search over shapes, conformers and spins, with the learned potential OrbMol-v2, 4 runs (4 atoms): 9 to 14 s each on 4 vCPUs (AMD EPYC, Intel Xeon).", "ωB97X-D3(BJ) relaxations and vibrations, and single points in four functionals, in PySCF, 4 runs (4 atoms): 15 to 44 s each on 4 vCPUs (AMD EPYC).", "search for a reaction's path, with the learned potential OrbMol-v2 (8 atoms): 142 s on 16 vCPUs (AMD EPYC).", "ωB97X-D3(BJ) single points along a path, in PySCF (8 atoms): 62 s on 8 vCPUs (AMD EPYC).", "ωB97X-D3(BJ) relaxation of a complex, its vibrations, and single points in four functionals, in PySCF, 2 runs (8 atoms): 102 to 169 s each on 8 vCPUs (AMD EPYC).", "CCSD(T) in a triple-zeta basis, and MP2 in that and a quadruple-zeta one, in PySCF, 4 runs (4 atoms): 7 to 42 s each on 4 vCPUs (AMD EPYC)."]}